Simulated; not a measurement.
{"title": "Ordered monolayers of R–COOH (R = biphenyl-4-yl) on bare W(110)", "method": "Plane-wave PAW DFT in VASP 6.6.1, at 0 K with no vibrations. rev-vdW-DF2 relaxed the structures, and r²SCAN+rVV10, optB88-vdW and BEEF-vdW are single points on those. The three vdW-DFs use VASP's recommended PAW datasets at 500 eV, and r²SCAN+rVV10 harder ones at 600 eV. The single points have real-space projectors, a dipole correction and on a metal a finer mesh of k-points than the relaxations. Smearing is Gaussian, of 0.15 eV on a metal and otherwise 0.03, and energies are extrapolated to none. At each density, rigid molecules with extended chains were packed from random starts, the learned potential PET-MAD-S with D3 relaxed and varied the best of those, and DFT relaxed the lowest few. The free molecule is the lowest of up to four conformers, with its chain extended. A second search on the potential began from the lowest arrangements of the heads and their protons that it had found with ethyl tails.", "known_errors": "This kind of calculation missed our marks against measured monolayers, each of which was compared at its measured density, or else at the one with the lowest energy per molecule. For 33 layers the change of work function was off by 0.5 to 0.6 eV (69 to 87%, by the functional), mostly too negative, which is about as poor as guessing one value. Only 8 of those were measured from a clean face, and there rev-vdW-DF2 was off by 0.4 eV (56%). The tilts of 22 were off by 23° (109%), mostly too large. The thicknesses of 13 were off by 18%, and the densities of 18 by 19%, both mostly too small. The energies are unchecked. A second, harder search of 55 random layers found a packing over 0.1 eV lower for 3 of them, by up to 0.3 eV (16%). It moved their changes of work function, which depend strongly on the packing, by about 0.14 eV (12%) on average, and by up to 1.6 eV. Finer k-points moved 16 layers' energies by at most 0.02 eV (0.3% on average). The layer is a perfect crystal with at most three molecules in its cell, on a flat face. So small a cell can space the heads unevenly, which overstates a layer's crowding. A real layer has disordered chains, domains and pinholes, and may rebuild the face, as thiolates do on Cu, Ag and Au by binding adatoms. The search started from the stated form of the head, with acidic protons free to move, so another form may be lower. No barrier to forming the layer, or to its falling apart, was calculated. The energies leave out the entropy that a gas loses on binding, and any solvent, so they don't by themselves say which density forms. ", "face": {"name": "bare W(110)", "made": "The slab was cut from the bulk crystal, with 4 atomic layers. The lowest 2 are held at the bulk's places. It keeps the lattice constants of r²SCAN+rVV10, and was relaxed again in each layer's own cell."}, "molecule": {"formula": "C₁₃H₁₀O₂", "smiles": "OC(=O)c1ccc(cc1)c1ccccc1", "R": "biphenyl-4-yl"}, "equation": "R–COOH → RCOO* + ½ H₂", "notation": "* marks what is on the face, and a negative energy is downhill from the clean face and the gas. A tilt is from the face's normal, and the thickness runs from the clean face's highest atom to each molecule's highest, both other than H, and is averaged over the cell's molecules. The change of work function is that of the vacuum level over the face, against that under the slab.", "layers": [{"molecules_per_nm²": 4.72, "area_per_molecule_Å²": 21.2, "molecules_in_the_cell": 2, "k_points": "5×8", "energy_of_the_equation_per_molecule_eV": {"rev-vdW-DF2": -2.82, "r²SCAN+rVV10": -2.99, "optB88-vdW": -3.19, "BEEF-vdW": -2.33}, "energy_per_area_in_rev-vdW-DF2_eV_per_nm²": -13.3, "change_of_work_function_eV": {"rev-vdW-DF2": -2.16, "r²SCAN+rVV10": -2.33, "optB88-vdW": -2.11, "BEEF-vdW": -2.08}, "work_function_of_the_clean_slab_eV": {"rev-vdW-DF2": 5.07, "r²SCAN+rVV10": 5.01, "optB88-vdW": 5.06, "BEEF-vdW": 5.06}, "tilt_of_each_tail_degrees": [1, 0], "thickness_Å": 11.4, "each_molecule's_bonds_to_the_face_Å": ["O–W 2.10, O–W 2.10", "O–W 2.07, O–W 2.08"], "packings_relaxed_with_the_potential": 238, "DFT's_other_packings_above_it_eV_per_molecule": [0.05, 0.09]}, {"molecules_per_nm²": 4.04, "area_per_molecule_Å²": 24.7, "molecules_in_the_cell": 2, "k_points": "4×9", "energy_of_the_equation_per_molecule_eV": {"rev-vdW-DF2": -2.79, "r²SCAN+rVV10": -2.94, "optB88-vdW": -3.11, "BEEF-vdW": -2.36}, "energy_per_area_in_rev-vdW-DF2_eV_per_nm²": -11.3, "change_of_work_function_eV": {"rev-vdW-DF2": -1.89, "r²SCAN+rVV10": -2.04, "optB88-vdW": -1.85, "BEEF-vdW": -1.79}, "work_function_of_the_clean_slab_eV": {"rev-vdW-DF2": 5.07, "r²SCAN+rVV10": 5.02, "optB88-vdW": 5.07, "BEEF-vdW": 5.07}, "tilt_of_each_tail_degrees": [22, 4], "thickness_Å": 11.0, "each_molecule's_bonds_to_the_face_Å": ["O–W 2.08, O–W 2.08", "O–W 2.07, O–W 2.09"], "packings_relaxed_with_the_potential": 232, "DFT's_other_packings_above_it_eV_per_molecule": [0.0, 0.13]}, {"molecules_per_nm²": 3.54, "area_per_molecule_Å²": 28.3, "molecules_in_the_cell": 1, "k_points": "8×8", "energy_of_the_equation_per_molecule_eV": {"rev-vdW-DF2": -2.81, "r²SCAN+rVV10": -2.99, "optB88-vdW": -3.07, "BEEF-vdW": -2.05}, "energy_per_area_in_rev-vdW-DF2_eV_per_nm²": -9.9, "change_of_work_function_eV": {"rev-vdW-DF2": -0.93, "r²SCAN+rVV10": -1.03, "optB88-vdW": -0.87, "BEEF-vdW": -0.82}, "work_function_of_the_clean_slab_eV": {"rev-vdW-DF2": 5.11, "r²SCAN+rVV10": 5.02, "optB88-vdW": 5.06, "BEEF-vdW": 5.06}, "tilt_of_each_tail_degrees": [43], "thickness_Å": 8.4, "each_molecule's_bonds_to_the_face_Å": ["O–W 2.15, O–W 2.19, O–W 2.20, O–W 2.20, C–W 2.23, C–W 2.75"], "packings_relaxed_with_the_potential": 227, "DFT's_other_packings_above_it_eV_per_molecule": [0.05, 0.09, 0.09], "notes_on_the_results": {"doubts": ["A carboxylate has bent over, and binds through its carbon too, with two single C–O bonds. Its dipole is unlike the upright form's."]}}], "between_the_densities": {"molecules_per_nm²_with_the_lowest_energy_per_molecule": {"rev-vdW-DF2": 4.72, "r²SCAN+rVV10": 4.72, "optB88-vdW": 4.72, "BEEF-vdW": 4.04}, "one_density_is_within_0.05_eV_of_the_lowest_in_every_method": true, "energy_of_each_added_molecule_eV": {"from 3.54 to 4.04 per nm²": {"rev-vdW-DF2": -2.6, "r²SCAN+rVV10": -2.6, "optB88-vdW": -3.4, "BEEF-vdW": -4.5}, "from 4.04 to 4.72 per nm²": {"rev-vdW-DF2": -3.0, "r²SCAN+rVV10": -3.3, "optB88-vdW": -3.6, "BEEF-vdW": -2.1}}, "note": "An added molecule's energy is a small difference between two layers, which magnifies their errors several times."}, "structure_of_one_layer": {"molecules_per_nm²": 4.72, "cell_Å": [[0.0, 7.744, 0.0], [-5.476, 0.0, 0.0], [0.0, 0.0, 36.0]], "atoms_Å": ["W -1.83 1.29 1.00 held", "W -0.91 2.58 3.24 held", "W -0.01 3.88 5.48", "W -4.56 5.16 7.60", "W -2.74 3.87 1.00 held", "W -1.83 5.16 3.24 held", "W -0.93 6.47 5.50", "W 0.01 -0.01 7.76", "W -3.65 6.45 1.00 held", "W -2.74 0.00 3.24 held", "W -1.81 1.28 5.50", "W -0.89 2.60 7.74", "W -4.56 1.29 1.00 held", "W -3.65 2.58 3.24 held", "W -2.72 3.86 5.48", "W -1.85 5.15 7.74", "W 0.00 3.87 1.00 held", "W -4.56 5.16 3.24 held", "W -3.66 6.45 5.49", "W -2.75 0.01 7.76", "W -0.91 6.45 1.00 held", "W 0.00 0.00 3.24 held", "W -4.56 1.29 5.49", "W -3.65 2.58 7.60", "O -1.72 4.94 9.82", "C -1.38 3.87 10.45", "O -1.03 2.80 9.82", "C -1.38 3.87 11.92", "C -2.42 4.50 12.62", "C -2.44 4.46 14.01", "C -1.40 3.85 14.73", "C -0.35 3.25 14.01", "C -0.36 3.23 12.62", "C -1.41 3.83 16.21", "C -2.49 3.29 16.92", "C -2.48 3.26 18.31", "C -1.40 3.79 19.02", "C -0.32 4.34 18.32", "C -0.32 4.35 16.93", "H -3.21 5.02 12.06", "H -3.27 4.93 14.55", "H 0.47 2.77 14.56", "H 0.44 2.72 12.07", "H -3.33 2.87 16.37", "H -3.32 2.82 18.84", "H -1.40 3.78 20.11", "H 0.52 4.78 18.87", "H 0.52 4.79 16.39", "O -2.49 7.79 9.82", "C -1.37 7.74 10.44", "O -0.24 7.70 9.82", "C -1.37 7.73 11.91", "C -2.47 8.22 12.62", "C -2.46 8.22 14.01", "C -1.36 7.72 14.73", "C -0.26 7.22 14.00", "C -0.26 7.23 12.61", "C -1.36 7.71 16.21", "C -2.44 7.17 16.92", "C -2.44 7.15 18.31", "C -1.37 7.68 19.02", "C -0.29 8.23 18.33", "C -0.28 8.23 16.93", "H -3.32 8.63 12.07", "H -3.31 8.64 14.56", "H 0.59 6.80 14.54", "H 0.59 6.84 12.05", "H -3.29 6.74 16.37", "H -3.29 6.70 18.85", "H -1.37 7.67 20.12", "H 0.55 8.66 18.87", "H 0.57 8.67 16.40"]}, "run_times": ["rev-vdW-DF2 relaxation of a molecule in VASP, with the learned potential PET-MAD-S choosing the steps, 2 runs (25 atoms): 323 to 347 s each on 32 vCPUs (AMD EPYC).", "single points of a molecule in VASP, in rev-vdW-DF2, optB88-vdW, BEEF-vdW (25 atoms): 504 s on 32 vCPUs (AMD EPYC).", "single points of a molecule in VASP, in r²SCAN+rVV10 (25 atoms): 459 s on 32 vCPUs (AMD EPYC).", "rev-vdW-DF2 relaxation of a molecule in VASP, with the learned potential PET-MAD-S choosing the steps (2 atoms): 160 s on 8 vCPUs (AMD EPYC).", "single points of a molecule in VASP, in rev-vdW-DF2, optB88-vdW, BEEF-vdW (2 atoms): 206 s on 8 vCPUs (AMD EPYC).", "single points of a molecule in VASP, in r²SCAN+rVV10 (2 atoms): 183 s on 8 vCPUs (AMD EPYC).", "search over packings with the learned potential PET-MAD-S and D3, 12 runs (44 to 76 atoms): 180 to 615 s each on 32 vCPUs (AMD EPYC, Intel Xeon).", "rev-vdW-DF2 relaxation in VASP, with the learned potential PET-MAD-S choosing the steps, 6 runs (72 to 76 atoms): 1,255 to 3,601 s each on 32 vCPUs (AMD EPYC, Intel Xeon).", "rev-vdW-DF2 relaxation in VASP, with the learned potential PET-MAD-S choosing the steps, 14 runs (16 to 40 atoms): 1,038 to 3,770 s each on 16 vCPUs (AMD EPYC, Intel Xeon).", "single points in VASP, in rev-vdW-DF2, optB88-vdW, BEEF-vdW, 4 runs (72 to 76 atoms): 2,645 to 3,992 s each on 32 vCPUs (AMD EPYC).", "single points in VASP, in rev-vdW-DF2, optB88-vdW, BEEF-vdW, 8 runs (16 to 40 atoms): 1,374 to 3,674 s each on 16 vCPUs (AMD EPYC, Intel Xeon).", "single points in VASP, in r²SCAN+rVV10, 6 runs (16 to 76 atoms): 2,775 to 8,507 s each on 32 vCPUs (AMD EPYC, Intel Xeon).", "single points in VASP, in rev-vdW-DF2, with spin, 2 runs (72 to 76 atoms): 853 to 971 s each on 32 vCPUs (AMD EPYC).", "search over packings with the learned potential PET-MAD-S and D3, 6 runs (26 to 40 atoms): 102 to 325 s each on 16 vCPUs (AMD EPYC, Intel Xeon).", "single points in VASP, in rev-vdW-DF2, with spin (40 atoms): 832 s on 16 vCPUs (AMD EPYC)."]}